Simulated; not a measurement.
{"series": "Paramagnetic pairs with Sc on a site of Zr in monoclinic ZrO₂, at the charge -1", "what_changes": "its partner (a small v is a vacancy)", "about": "These values are gathered from the members' own records, and the series may have further members that aren't given here. A pair of members is compared in the methods that have both. The methods disagree on it if two put it in opposite orders, each by more than any stated margin, and it's otherwise too close to tell if one is within that margin. Signs are counted likewise. A percentage is null where the mean size is within the margin. Agreement between methods doesn't show that they're right.", "quantities": [{"quantity": "the principal hyperfine coupling of ¹⁷O, for the shell and along the axis where it's largest in HSE06, in MHz", "methods_and_checks": ["These are calculated by DFT in VASP, in HSE06, a dielectric-dependent PBE0, r²SCAN and PBEsol, all at HSE06's static structure, with no spin–orbit coupling. Even in the hybrids, a small isotropic part can be off by tens of per cent or more for that reason, as each record's tests on radicals show. Each cell has one k-point. For the same spin density a coupling goes as 1/S. Against measured couplings, HSE06's median error in size was 7% for nuclei other than transition-metal guests' own, which passed our check, and 39% for those, which missed it: d³ and d⁵ ions were too small, and the d⁷ and d⁸ ions of Co, Ni and Cu too large."], "members": [{"member": "Al_Zr, S = 1/2", "note": "a small coupling of Zr is rough; never the lowest charge", "HSE06": -310.0, "DD-PBE0": -303.0, "r²SCAN": -344.0, "PBEsol": -223.0}, {"member": "Cl_O, S = 1/2", "note": "on site 2 of O's 2 kinds (3 Zr at a mean 2.09 Å in the crystal); a small coupling of Zr is rough; the PAW file's error in its metal's a is large", "HSE06": -11.7, "DD-PBE0": -11.6, "r²SCAN": -15.3, "PBEsol": -9.08}, {"member": "F_i, S = 1/2", "note": "a small coupling of Zr is rough; never the lowest charge", "HSE06": -299.0, "DD-PBE0": -289.0, "r²SCAN": -326.0, "PBEsol": -234.0}, {"member": "Ga_Zr, S = 1/2", "note": "a small coupling of Zr is rough; never the lowest charge", "HSE06": -310.0, "DD-PBE0": -303.0, "r²SCAN": -343.0, "PBEsol": -217.0}, {"member": "H_i, S = 1/2", "note": "a small coupling of Zr is rough; the PAW file's error in its metal's a is large; never the lowest charge", "HSE06": -11.5, "DD-PBE0": -11.4, "r²SCAN": -14.4, "PBEsol": -8.6}, {"member": "La_Zr, S = 1/2", "note": "a small coupling of Zr is rough; never the lowest charge", "HSE06": -230.0, "DD-PBE0": -224.0, "r²SCAN": -244.0, "PBEsol": -189.0}, {"member": "N_O, S = 1/2", "note": "on site 1 of O's 2 kinds (4 Zr at a mean 2.21 Å in the crystal); a small coupling of Zr is rough; never the lowest charge", "HSE06": -28.3, "DD-PBE0": -28.3, "r²SCAN": -31.4, "PBEsol": -29.7}, {"member": "Nb_Zr, S = 1/2", "note": "a small coupling of Zr is rough; the PAW file's error in its metal's a is large", "HSE06": 10.9, "DD-PBE0": 10.7, "r²SCAN": 7.75, "PBEsol": 9.91}, {"member": "Sc_Zr, S = 1/2", "note": "a small coupling of Zr is rough; never the lowest charge", "HSE06": -297.0, "DD-PBE0": -288.0, "r²SCAN": -319.0, "PBEsol": -192.0}, {"member": "Ta_Zr, S = 1/2", "note": "a small coupling of Zr is rough; the PAW file's error in its metal's a is large", "HSE06": 8.2, "DD-PBE0": 7.87, "r²SCAN": 4.73, "PBEsol": 6.94}, {"member": "Y_Zr, S = 1/2", "note": "a small coupling of Zr is rough; never the lowest charge", "HSE06": -291.0, "DD-PBE0": -282.0, "r²SCAN": -307.0, "PBEsol": -180.0}], "agreement": {"margin": 1.0, "all methods": {"on_each_member's_sign": {"agree": 11, "disagree": 0}, "on_each_pair's_order": {"agree": 49, "disagree": 3, "too_close_to_tell": 3}}, "DD-PBE0 against HSE06": {"on_each_member's_sign": {"agree": 11, "disagree": 0}, "on_each_pair's_order": {"agree": 52, "disagree": 0, "too_close_to_tell": 3}, "mean_difference": 4.33, "mean_absolute_difference_as_percent_of_the_mean_size": 2.7, "mean_absolute_difference_in_changes_between_members_as_percent_of_their_mean_size": 3.0}, "r²SCAN against HSE06": {"on_each_member's_sign": {"agree": 11, "disagree": 0}, "on_each_pair's_order": {"agree": 53, "disagree": 0, "too_close_to_tell": 2}, "mean_difference": -14.7, "mean_absolute_difference_as_percent_of_the_mean_size": 9.0, "mean_absolute_difference_in_changes_between_members_as_percent_of_their_mean_size": 8.7}, "PBEsol against HSE06": {"on_each_member's_sign": {"agree": 11, "disagree": 0}, "on_each_pair's_order": {"agree": 50, "disagree": 3, "too_close_to_tell": 2}, "mean_difference": 45.8, "mean_absolute_difference_as_percent_of_the_mean_size": 28.3, "mean_absolute_difference_in_changes_between_members_as_percent_of_their_mean_size": 32.8}}}, {"quantity": "the principal hyperfine coupling of ⁹¹Zr, for the shell and along the axis where it's largest in HSE06, in MHz", "methods_and_checks": ["These are calculated by DFT in VASP, in HSE06, a dielectric-dependent PBE0, r²SCAN and PBEsol, all at HSE06's static structure, with no spin–orbit coupling. Even in the hybrids, a small isotropic part can be off by tens of per cent or more for that reason, as each record's tests on radicals show. Each cell has one k-point. For the same spin density a coupling goes as 1/S. Against measured couplings, HSE06's median error in size was 7% for nuclei other than transition-metal guests' own, which passed our check, and 39% for those, which missed it: d³ and d⁵ ions were too small, and the d⁷ and d⁸ ions of Co, Ni and Cu too large."], "members": [{"member": "Al_Zr, S = 1/2", "note": "a small coupling of Zr is rough; never the lowest charge", "HSE06": 11.2, "DD-PBE0": 10.1, "r²SCAN": 10.5, "PBEsol": 9.05}, {"member": "Cl_O, S = 1/2", "note": "on site 2 of O's 2 kinds (3 Zr at a mean 2.09 Å in the crystal); a small coupling of Zr is rough; the PAW file's error in its metal's a is large", "HSE06": 79.7, "DD-PBE0": 85.6, "r²SCAN": 62.6, "PBEsol": 49.0}, {"member": "F_i, S = 1/2", "note": "a small coupling of Zr is rough; never the lowest charge", "HSE06": -17.9, "DD-PBE0": -18.6, "r²SCAN": -19.2, "PBEsol": -20.5}, {"member": "Ga_Zr, S = 1/2", "note": "a small coupling of Zr is rough; never the lowest charge", "HSE06": 11.1, "DD-PBE0": 10.5, "r²SCAN": 11.1, "PBEsol": 9.3}, {"member": "H_i, S = 1/2", "note": "a small coupling of Zr is rough; the PAW file's error in its metal's a is large; never the lowest charge", "HSE06": 93.6, "DD-PBE0": 92.8, "r²SCAN": 75.7, "PBEsol": 51.1}, {"member": "La_Zr, S = 1/2", "note": "a small coupling of Zr is rough; never the lowest charge", "HSE06": 16.0, "DD-PBE0": 14.4, "r²SCAN": 13.4, "PBEsol": 10.6}, {"member": "N_O, S = 1/2", "note": "on site 1 of O's 2 kinds (4 Zr at a mean 2.21 Å in the crystal); a small coupling of Zr is rough; never the lowest charge", "HSE06": 12.1, "DD-PBE0": 11.5, "r²SCAN": 13.1, "PBEsol": 9.71}, {"member": "Nb_Zr, S = 1/2", "note": "a small coupling of Zr is rough; the PAW file's error in its metal's a is large", "HSE06": -15.8, "DD-PBE0": -16.0, "r²SCAN": -13.9, "PBEsol": -18.3}, {"member": "Sc_Zr, S = 1/2", "note": "a small coupling of Zr is rough; never the lowest charge", "HSE06": 10.7, "DD-PBE0": 10.0, "r²SCAN": 10.4, "PBEsol": 8.31}, {"member": "Ta_Zr, S = 1/2", "note": "a small coupling of Zr is rough; the PAW file's error in its metal's a is large", "HSE06": -12.6, "DD-PBE0": -13.2, "r²SCAN": -10.7, "PBEsol": -13.9}, {"member": "Y_Zr, S = 1/2", "note": "a small coupling of Zr is rough; never the lowest charge", "HSE06": 12.1, "DD-PBE0": 11.2, "r²SCAN": 11.1, "PBEsol": 8.37}], "agreement": {"margin": 1.0, "all methods": {"on_each_member's_sign": {"agree": 11, "disagree": 0}, "on_each_pair's_order": {"agree": 45, "disagree": 0, "too_close_to_tell": 10}}, "DD-PBE0 against HSE06": {"on_each_member's_sign": {"agree": 11, "disagree": 0}, "on_each_pair's_order": {"agree": 47, "disagree": 0, "too_close_to_tell": 8}, "mean_difference": -0.173, "mean_absolute_difference_as_percent_of_the_mean_size": 4.7, "mean_absolute_difference_in_changes_between_members_as_percent_of_their_mean_size": 4.1}, "r²SCAN against HSE06": {"on_each_member's_sign": {"agree": 11, "disagree": 0}, "on_each_pair's_order": {"agree": 45, "disagree": 0, "too_close_to_tell": 10}, "mean_difference": -3.28, "mean_absolute_difference_as_percent_of_the_mean_size": 15.6, "mean_absolute_difference_in_changes_between_members_as_percent_of_their_mean_size": 18.4}, "PBEsol against HSE06": {"on_each_member's_sign": {"agree": 11, "disagree": 0}, "on_each_pair's_order": {"agree": 45, "disagree": 0, "too_close_to_tell": 10}, "mean_difference": -8.86, "mean_absolute_difference_as_percent_of_the_mean_size": 33.3, "mean_absolute_difference_in_changes_between_members_as_percent_of_their_mean_size": 32.5}}}]}